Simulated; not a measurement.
{"material": "Fm-3m PbTe(110) on P6₃mc BeO(11-20)", "family": "junctions of semiconductors and insulators", "design": {"substrate": "BeO", "film": "PbTe", "fit": 1}, "method": "One abrupt interface between two stoichiometric slabs in vacuum, at 0 K, with the film strained to the substrate. Indices are on the axes of each space group's standard setting. Each crystal was relaxed beforehand in r²SCAN+rVV10 in VASP. The learned potential PET-MAD ranked its faces and endings, and with D3 chose the arrangement, and but for magnetic metals and some other magnets set the film's thinning and inner displacements and each slab's far face, which DFT holds as they are. r²SCAN+rVV10 in our DFT code (PAW, 480 eV, dipole correction) relaxed up to 6 Å on each side of the interface, and the same atoms of each slab alone, for up to three pairs of endings. The values are those of the pair with the highest work of separation less the cost of its two cuts, which is the potential's less what the bare slabs gain in DFT. Band edges are those of the unstrained bulk crystals in HSE06, plus any spin–orbit shift, lined up by the atoms' potentials in each slab's middle, and followed to the interface along any field there. The spin–orbit shifts of PbTe are HSE06's own, on that build. They're how far the whole zone's edges move, against the mean potential, when the coupling is turned on.", "check_against_measurements": {"summary": "The valence offsets were compared with published measurements on 103 pairs, whatever face was measured, and the conduction offsets on 40, many of them derived from measured gaps. They were 0.91 and 0.93 eV off (root mean square). Half of the valence offsets were within 0.38 eV, but 19 missed by over 1 eV, and the worst by 3.9 eV. Sorted afterwards, those with a face that is said to be made neutral by a partly filled plane, or with a warning of a field, did no better than predicting no change, and those with a gap of over 6 eV were about 1.2 eV off. The work and the dipole are unchecked. About a fifth of the library was added after this comparison: most of its magnets, ordered alloys and semimetals, every crystal of over 24 atoms, and those with Pr, Nd or a noble gas.", "properties": {"valence offset": {"bar": "missed, with a mean error in a change of 0.92 eV, against a bar of 0.35 and 1.76 for predicting no change", "least_change_taken_as_resolved": "0.95 eV"}, "conduction offset": {"bar": "missed, with a mean error in a change of 0.70 eV, against a bar of 0.35 and 1.42 for predicting no change", "least_change_taken_as_resolved": "0.95 eV"}}}, "known_limit": "Our DFT code often warns that a k-mesh, which is shifted off Γ, lacks the crystal's symmetry. For 107 bulk crystals with that warning, the HSE06 gaps were within 0.1 eV of VASP's. Its effect on the slabs is untested.", "warnings": ["Nothing tests how far the two crystals would react in time, or whether this interface could be grown. Other faces, endings or oxygen contents can give very different values."], "caution": "Some of these results are doubtful; see the notes after them.", "substrate": {"formula": "BeO", "space_group": "P6_3mc", "lattice_lengths_A": [2.689, 2.689, 4.366], "face": "(11-20)", "cells_in_the_ending": 1, "outer_planes_before_relaxing": "Be₂O₂, Be₂O₂ at 1.3 Å, Be₂O₂ at 2.7 Å", "on_the_relaxed_bare_face": "each element's outermost atom lies at a depth of 0.0 Å for O and 0.2 Å for Be", "hse06_gap_eV": 9.59, "r2scan_rvv10_gap_without_spin_orbit_coupling_eV": 8.51, "spin_orbit_coupling_included": false, "bare_ionisation_energy_eV": 8.56, "bare_electron_affinity_eV": -1.03}, "film": {"formula": "PbTe", "space_group": "Fm-3m", "lattice_lengths_A": [6.508, 6.508, 6.508], "face": "(110)", "cells_in_the_ending": 1, "outer_planes_before_relaxing": "PbTe, PbTe at 2.3 Å", "on_the_relaxed_bare_face": "each element's outermost atom lies at a depth of 0.0 Å for Te and 0.2 Å for Pb", "note": "The lattice lengths are the unstrained crystal's, and the bare levels the strained film's.", "hse06_gap_eV": 0.2, "r2scan_rvv10_gap_without_spin_orbit_coupling_eV": 1.03, "spin_orbit_coupling_included": true, "bare_ionisation_energy_eV": 4.75, "bare_electron_affinity_eV": 4.55}, "fit": "2 cells of PbTe(110) on 3 of BeO(11-20), with [1-10] along [1-100], in 61.0 Å² and 184 atoms; the film is strained by +1.2% and +0.6% in the plane and −0.9% along its normal", "values": {"valence_offset_eV": 3.82, "conduction_offset_eV": -5.57, "work_of_separation_J_per_m2": 0.36, "shortest_distance_across_A": 2.99, "interface_dipole_eV": 0.01, "alignment": "straddling (type I), with the lower conduction edge in PbTe and the higher valence edge in PbTe"}, "standard_errors": {}, "definitions": {"valence_offset_eV": "The film's valence edge less the substrate's.", "conduction_offset_eV": "The film's conduction edge less the substrate's.", "work_of_separation_J_per_m2": "The energy to part the interface into two relaxed slabs, with the film still strained.", "shortest_distance_across_A": "The shortest distance between an atom of the substrate and one of the film.", "interface_dipole_eV": "How far joining raises the film's levels against the substrate's, from where a common vacuum level puts them."}, "search": ["the learned potential PET-MAD, with D3's dispersion, relaxed 32 placings, and has a work of separation of 0.45 J/m² for this one", "BeO ends, before relaxing and in one cell of its face, in Be₂O₂, Be₂O₂ at 1.3 Å, Be₂O₂ at 2.7 Å", "PbTe ends, before relaxing and in one cell of its face, in PbTe, PbTe at 2.3 Å"], "other_endings": [], "bonding": "shortest distance across 2.99 Å (Pb–O, the film's atom first); contacts within 1.17 times their covalent radii and 0.7 Å of both atoms' shortest: none", "structure": {"cell_A": [[0.0, 4.657, 0.0], [-13.099, 0.0, 0.0], [0.0, 0.0, 51.2]], "symbols": "Be Be O O Be Be O O Be Be O O Be Be O O Be Be O O Be Be O O Be Be O O Be Be O O Be Be O O Be Be O O Be Be O O Be Be O O Be Be O O Be Be O O Be Be O O Be Be O O Be Be O O Be Be O O Be Be O O Be Be O O Be Be O O Be Be O O Be Be O O Be Be O O Be Be O O Be Be O O Be Be O O Be Be O O Be Be O O Be Be O O Be Be O O Be Be O O Be Be O O Be Be O O Be Be O O Be Be O O Pb Te Pb Te Pb Te Pb Te Pb Te Pb Te Pb Te Pb Te Pb Te Pb Te Pb Te Pb Te Pb Te Pb Te Pb Te Pb Te Pb Te Pb Te Pb Te Pb Te", "substrate_atoms": 144, "positions_from_the_learned_potential_A": [[-4.47, 0.61, 6.89], [-6.66, 4.05, 6.89], [-5.98, 0.76, 6.71], [-8.16, 3.9, 6.71], [-4.36, 3.09, 7.97], [-6.55, 1.57, 7.97], [-6.01, 3.11, 8.0], [-8.19, 1.55, 8.01], [-4.37, 0.77, 9.38], [-6.55, 3.89, 9.38], [-6.02, 0.78, 9.36], [-8.2, 3.88, 9.36], [-4.37, 3.1, 10.7], [-6.55, 1.55, 10.7], [-6.02, 3.1, 10.7], [-8.2, 1.55, 10.7], [-4.37, 0.78, 12.04], [-6.55, 3.88, 12.04], [-6.02, 0.78, 12.04], [-8.2, 3.88, 12.04], [-4.37, 3.1, 13.39], [-6.55, 1.55, 13.39], [-6.02, 3.1, 13.39], [-8.2, 1.55, 13.39], [-4.37, 0.78, 14.73], [-6.55, 3.88, 14.73], [-6.02, 0.78, 14.73], [-8.2, 3.88, 14.73], [-4.37, 3.1, 16.08], [-6.55, 1.55, 16.08], [-6.02, 3.1, 16.08], [-8.2, 1.55, 16.08], [-4.37, 0.78, 17.41], [-6.55, 3.89, 17.41], [-6.01, 0.78, 17.42], [-8.19, 3.88, 17.42], [-4.37, 3.12, 18.74], [-6.56, 1.57, 18.72], [-6.01, 3.12, 18.77], [-8.2, 1.55, 18.76], [-4.36, 0.8, 20.12], [-6.55, 3.93, 20.13], [-6.01, 0.8, 20.11], [-8.19, 3.88, 20.12], [-4.45, 3.02, 21.29], [-6.65, 1.77, 21.16], [-5.99, 3.13, 21.45], [-8.13, 1.58, 21.41], [-0.11, 0.61, 6.89], [-2.29, 4.05, 6.89], [-1.61, 0.76, 6.71], [-3.79, 3.9, 6.71], [-13.1, 3.09, 7.97], [-2.18, 1.57, 7.97], [-1.65, 3.11, 8.0], [-3.83, 1.55, 8.01], [-0.0, 0.77, 9.38], [-2.19, 3.89, 9.38], [-1.65, 0.78, 9.36], [-3.83, 3.88, 9.36], [-0.0, 3.1, 10.7], [-2.18, 1.55, 10.7], [-1.65, 3.1, 10.7], [-3.83, 1.55, 10.7], [-0.0, 0.78, 12.04], [-2.18, 3.88, 12.04], [-1.65, 0.78, 12.04], [-3.83, 3.88, 12.04], [-0.0, 3.1, 13.39], [-2.18, 1.55, 13.39], [-1.65, 3.1, 13.39], [-3.83, 1.55, 13.39], [-0.0, 0.78, 14.73], [-2.18, 3.88, 14.73], [-1.65, 0.78, 14.73], [-3.83, 3.88, 14.73], [-0.0, 3.1, 16.08], [-2.18, 1.55, 16.08], [-1.65, 3.1, 16.08], [-3.83, 1.55, 16.08], [-13.1, 0.77, 17.41], [-2.19, 3.88, 17.41], [-1.64, 0.78, 17.42], [-3.83, 3.89, 17.42], [-0.01, 3.09, 18.72], [-2.19, 1.56, 18.72], [-1.65, 3.11, 18.76], [-3.83, 1.57, 18.75], [-13.1, 0.73, 20.13], [-2.18, 3.91, 20.14], [-1.64, 0.78, 20.12], [-3.83, 3.92, 20.13], [-0.1, 2.88, 21.16], [-2.31, 1.74, 21.19], [-1.59, 3.08, 21.41], [-3.81, 1.64, 21.37], [-8.84, 0.61, 6.89], [-11.02, 4.05, 6.89], [-10.34, 0.76, 6.71], [-12.53, 3.9, 6.71], [-8.73, 3.09, 7.97], [-10.91, 1.57, 7.97], [-10.38, 3.11, 8.0], [-12.56, 1.55, 8.01], [-8.74, 0.77, 9.38], [-10.92, 3.89, 9.38], [-10.38, 0.78, 9.36], [-12.57, 3.88, 9.36], [-8.73, 3.1, 10.7], [-10.92, 1.55, 10.7], [-10.38, 3.1, 10.7], [-12.57, 1.55, 10.7], [-8.73, 0.78, 12.04], [-10.92, 3.88, 12.04], [-10.38, 0.78, 12.04], [-12.57, 3.88, 12.04], [-8.73, 3.1, 13.39], [-10.92, 1.55, 13.39], [-10.38, 3.1, 13.39], [-12.57, 1.55, 13.39], [-8.73, 0.78, 14.73], [-10.92, 3.88, 14.73], [-10.38, 0.78, 14.73], [-12.57, 3.88, 14.73], [-8.73, 3.1, 16.08], [-10.92, 1.55, 16.08], [-10.38, 3.1, 16.08], [-12.57, 1.55, 16.08], [-8.74, 0.77, 17.41], [-10.91, 3.87, 17.41], [-10.38, 0.77, 17.42], [-12.56, 3.88, 17.42], [-8.74, 3.1, 18.72], [-10.91, 1.54, 18.74], [-10.38, 3.09, 18.75], [-12.56, 1.54, 18.77], [-8.73, 0.75, 20.14], [-10.91, 3.85, 20.12], [-10.38, 0.74, 20.13], [-12.56, 3.85, 20.11], [-8.86, 2.91, 21.19], [-11.0, 1.63, 21.29], [-10.36, 3.02, 21.38], [-12.54, 1.53, 21.45], [-3.39, 2.33, 44.32], [-0.38, 2.32, 44.49], [-6.87, 4.65, 42.4], [-3.62, 4.65, 42.29], [-3.59, 2.33, 39.89], [-0.31, 2.33, 39.89], [-0.31, 4.66, 37.61], [-3.59, 4.66, 37.61], [-3.59, 2.33, 35.33], [-6.86, 2.33, 35.33], [-6.86, 4.66, 33.05], [-3.59, 4.66, 33.05], [-3.59, 2.33, 30.77], [-0.31, 2.33, 30.77], [-6.86, 4.66, 28.49], [-3.59, 4.66, 28.49], [-3.62, 2.25, 26.02], [-6.93, 2.26, 26.07], [-6.63, 4.46, 23.93], [-3.64, 4.5, 23.98], [-9.94, 2.33, 44.32], [-6.93, 2.32, 44.49], [-0.32, 4.65, 42.4], [-10.17, 4.65, 42.29], [-10.13, 2.33, 39.89], [-6.86, 2.33, 39.89], [-6.86, 4.66, 37.61], [-10.13, 4.66, 37.61], [-10.13, 2.33, 35.33], [-0.31, 2.33, 35.33], [-0.31, 4.66, 33.05], [-10.13, 4.66, 33.05], [-10.13, 2.33, 30.77], [-6.86, 2.33, 30.77], [-0.31, 4.66, 28.49], [-10.13, 4.66, 28.49], [-10.18, 2.4, 26.02], [-0.38, 2.39, 26.08], [-0.09, 0.19, 23.93], [-10.19, 0.15, 23.98]], "relaxed_positions_A": [[-4.47, 0.61, 6.89], [-6.66, 4.05, 6.89], [-5.98, 0.76, 6.71], [-8.16, 3.9, 6.71], [-4.36, 3.09, 7.97], [-6.55, 1.57, 7.97], [-6.01, 3.11, 8.0], [-8.19, 1.55, 8.01], [-4.37, 0.77, 9.38], [-6.55, 3.89, 9.38], [-6.02, 0.78, 9.36], [-8.2, 3.88, 9.36], [-4.37, 3.1, 10.7], [-6.55, 1.55, 10.7], [-6.02, 3.1, 10.7], [-8.2, 1.55, 10.7], [-4.37, 0.78, 12.04], [-6.55, 3.88, 12.04], [-6.02, 0.78, 12.04], [-8.2, 3.88, 12.04], [-4.37, 3.1, 13.39], [-6.55, 1.55, 13.39], [-6.02, 3.1, 13.39], [-8.2, 1.55, 13.39], [-4.37, 0.78, 14.73], [-6.55, 3.88, 14.73], [-6.02, 0.78, 14.73], [-8.2, 3.88, 14.73], [-4.37, 3.1, 16.08], [-6.55, 1.55, 16.08], [-6.02, 3.1, 16.08], [-8.2, 1.55, 16.08], [-4.36, 0.79, 17.42], [-6.55, 3.88, 17.42], [-6.02, 0.78, 17.42], [-8.2, 3.88, 17.42], [-4.36, 3.12, 18.77], [-6.55, 1.57, 18.74], [-6.02, 3.12, 18.77], [-8.2, 1.55, 18.77], [-4.36, 0.81, 20.15], [-6.54, 3.92, 20.15], [-6.01, 0.8, 20.12], [-8.19, 3.87, 20.13], [-4.44, 3.05, 21.36], [-6.64, 1.75, 21.21], [-5.99, 3.12, 21.45], [-8.13, 1.58, 21.42], [-0.11, 0.61, 6.89], [-2.29, 4.05, 6.89], [-1.61, 0.76, 6.71], [-3.79, 3.9, 6.71], [-13.1, 3.09, 7.97], [-2.18, 1.57, 7.97], [-1.65, 3.11, 8.0], [-3.83, 1.55, 8.01], [-0.0, 0.77, 9.38], [-2.19, 3.89, 9.38], [-1.65, 0.78, 9.36], [-3.83, 3.88, 9.36], [-0.0, 3.1, 10.7], [-2.18, 1.55, 10.7], [-1.65, 3.1, 10.7], [-3.83, 1.55, 10.7], [-0.0, 0.78, 12.04], [-2.18, 3.88, 12.04], [-1.65, 0.78, 12.04], [-3.83, 3.88, 12.04], [-0.0, 3.1, 13.39], [-2.18, 1.55, 13.39], [-1.65, 3.1, 13.39], [-3.83, 1.55, 13.39], [-0.0, 0.78, 14.73], [-2.18, 3.88, 14.73], [-1.65, 0.78, 14.73], [-3.83, 3.88, 14.73], [-0.0, 3.1, 16.08], [-2.18, 1.55, 16.08], [-1.65, 3.1, 16.08], [-3.83, 1.55, 16.08], [-13.1, 0.77, 17.43], [-2.19, 3.88, 17.42], [-1.65, 0.78, 17.42], [-3.84, 3.89, 17.42], [-0.0, 3.09, 18.74], [-2.19, 1.56, 18.75], [-1.65, 3.11, 18.77], [-3.83, 1.57, 18.75], [-13.09, 0.74, 20.15], [-2.18, 3.91, 20.17], [-1.64, 0.78, 20.13], [-3.83, 3.92, 20.13], [-0.09, 2.9, 21.21], [-2.3, 1.73, 21.24], [-1.58, 3.08, 21.42], [-3.8, 1.66, 21.37], [-8.84, 0.61, 6.89], [-11.02, 4.05, 6.89], [-10.34, 0.76, 6.71], [-12.53, 3.9, 6.71], [-8.73, 3.09, 7.97], [-10.91, 1.57, 7.97], [-10.38, 3.11, 8.0], [-12.56, 1.55, 8.01], [-8.74, 0.77, 9.38], [-10.92, 3.89, 9.38], [-10.38, 0.78, 9.36], [-12.57, 3.88, 9.36], [-8.73, 3.1, 10.7], [-10.92, 1.55, 10.7], [-10.38, 3.1, 10.7], [-12.57, 1.55, 10.7], [-8.73, 0.78, 12.04], [-10.92, 3.88, 12.04], [-10.38, 0.78, 12.04], [-12.57, 3.88, 12.04], [-8.73, 3.1, 13.39], [-10.92, 1.55, 13.39], [-10.38, 3.1, 13.39], [-12.57, 1.55, 13.39], [-8.73, 0.78, 14.73], [-10.92, 3.88, 14.73], [-10.38, 0.78, 14.73], [-12.57, 3.88, 14.73], [-8.73, 3.1, 16.08], [-10.92, 1.55, 16.08], [-10.38, 3.1, 16.08], [-12.57, 1.55, 16.08], [-8.74, 0.78, 17.43], [-10.91, 3.87, 17.42], [-10.38, 0.77, 17.42], [-12.57, 3.88, 17.42], [-8.74, 3.1, 18.75], [-10.91, 1.53, 18.77], [-10.38, 3.09, 18.75], [-12.57, 1.54, 18.77], [-8.73, 0.75, 20.17], [-10.91, 3.84, 20.15], [-10.38, 0.73, 20.13], [-12.56, 3.86, 20.12], [-8.85, 2.93, 21.24], [-10.99, 1.6, 21.36], [-10.35, 3.0, 21.37], [-12.54, 1.53, 21.45], [-3.47, 2.33, 44.3], [-0.45, 2.32, 44.48], [-6.94, 4.65, 42.39], [-3.69, 4.65, 42.27], [-3.66, 2.33, 39.88], [-0.39, 2.33, 39.88], [-0.39, 4.66, 37.6], [-3.66, 4.66, 37.6], [-3.66, 2.33, 35.32], [-6.93, 2.33, 35.32], [-6.93, 4.66, 33.04], [-3.66, 4.66, 33.04], [-3.66, 2.33, 30.76], [-0.39, 2.33, 30.76], [-6.93, 4.66, 28.48], [-3.66, 4.66, 28.48], [-3.66, 2.27, 26.05], [-6.97, 2.28, 26.06], [-6.72, 4.53, 23.99], [-3.7, 4.48, 23.95], [-10.02, 2.33, 44.3], [-7.0, 2.32, 44.48], [-0.4, 4.65, 42.39], [-10.24, 4.65, 42.27], [-10.21, 2.33, 39.88], [-6.93, 2.33, 39.88], [-6.93, 4.66, 37.6], [-10.21, 4.66, 37.6], [-10.21, 2.33, 35.32], [-0.39, 2.33, 35.32], [-0.39, 4.66, 33.04], [-10.21, 4.66, 33.04], [-10.21, 2.33, 30.76], [-6.93, 2.33, 30.76], [-0.39, 4.66, 28.48], [-10.21, 4.66, 28.48], [-10.21, 2.39, 26.05], [-0.42, 2.38, 26.06], [-0.18, 0.13, 23.99], [-10.25, 0.17, 23.95]], "largest_force_eV_per_A": 0.032}, "notes_on_the_results": {"warnings": ["Spin–orbit coupling may close or invert PbTe's gap, so its edges may be out by a few tenths of an eV.", "The comparison with measurements had no search of the whole zone, and took every spin–orbit shift from r²SCAN, so it doesn't test how the edges of PbTe are found here."]}, "run_times": ["structure search with the learned potential PET-MAD and D3 (184 atoms): 340 s on 16 vCPUs (AMD EPYC).", "r²SCAN+rVV10 potentials and edges of a bulk crystal in our DFT code, 2 runs (2 to 4 atoms): 3 to 8 s each on 16 vCPUs (AMD EPYC, Intel Xeon).", "HSE06 band edges of a bulk crystal in our DFT code, 2 runs (2 to 4 atoms): 4 to 7 s each on 16 vCPUs (AMD EPYC).", "r²SCAN+rVV10 relaxation of a slab in our DFT code, 3 runs (40 to 184 atoms): 57 to 786 s each on 16 vCPUs (Intel Xeon).", "r²SCAN+rVV10 single point of a slab in our DFT code, 3 runs (40 to 184 atoms): 45 to 183 s each on 16 vCPUs (Intel Xeon).", "HSE06 band edges of BeO, at listed points and over the zone, in our DFT code (4 atoms): 6 s on 16 vCPUs (AMD EPYC).", "HSE06 band edges of PbTe, at listed points and over the zone, in our DFT code (2 atoms): 8 s on 16 vCPUs (AMD EPYC).", "HSE06 band edges of PbTe over the zone, without and with spin–orbit coupling, each started from r²SCAN, in our DFT code (2 atoms): 23 s on 16 vCPUs (Intel Xeon)."]}